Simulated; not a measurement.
{"formula": "GdSeBr", "space_group": "Pmmn", "property": "band gap", "method": {"name": "HSE06, without phonons or spin–orbit coupling", "program": "dft", "known_error": "In our tests on 150 semiconductors to which it gave 1 to 4 eV, HSE06 missed the measured gap by 0.3 eV on average, and was up to about 1 eV too narrow in ionic ones."}, "notes": ["Whether the gap is direct is judged in the zone of the magnetic cell, which is twice as large as the crystal's primitive cell and folds its bands.", "HSE06 with spin–orbit coupling isn't set up here for magnets.", "The remaining notes are on the crystal's structure and ground state.", "r²SCAN+rVV10 can choose the wrong magnetic order, or give one to a crystal that really has none."], "caution": "The crystal's structure or ground state is in some doubt; see the notes after the results.", "values": {"band_gap_eV": 3.27, "gap_type": "direct", "least_direct_gap_eV": 3.27, "band_gap_with_spin_orbit_eV": null}, "structure": {"origin_choice": 2, "cell": {"a": 4.178, "b": 5.667, "c": 7.94}, "sites": [["Gd", "2a", 0.25, 0.25, 0.1496], ["Se", "2b", 0.25, 0.75, 0.1023], ["Br", "2b", 0.25, 0.75, 0.6082]], "relaxed_in": "r²SCAN+rVV10", "starting_structure": "a guess, made by putting other elements into another crystal's structure, and relaxing or resizing it with learned potentials"}, "ground_state": {"method": "r²SCAN+rVV10", "program": "dft", "energy_above_hull_meV_per_atom": 19, "band_gap_eV": 2.6, "magnetic_order": "antiferromagnetic"}, "notes_on_the_results": {"notes": ["The remaining notes are on the crystal's structure and ground state.", "The crystal's relaxation moved far from the starting structure.", "Another structure of this formula, one built by analogy with a form of GdSBr, in space group P2_1/c, lies 5 meV per atom below the crystal."]}, "run_times": {"this_property": ["HSE06 single point with band energies (12 atoms, 3×3×3 k-mesh, bands at 8 k-points, spin-polarised): 25 s on 16 vCPUs (AMD EPYC)."]}}